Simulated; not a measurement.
{"formula": "FrZn4P3", "space_group": "P4/mmm", "property": "effective masses", "method": {"name": "r²SCAN without spin–orbit coupling or phonons, as the bare bands' conductivity masses, averaged over each edge's carriers at 300 K", "program": "The DFT code and BoltzTraP2 26.3.1"}, "notes": ["A carrier's mass is the harmonic mean over directions.", "The distance to the next band is the least at one k-point, among the states within 0.1 eV of the edge.", "Spin–orbit coupling on its heavy atoms can change the masses markedly.", "Spin–orbit coupling splits a degenerate valence top, and can make the holes' density-of-states mass lighter.", "The remaining notes are on the crystal's structure and ground state.", "Rough estimates, from structures that learned potentials relaxed, put some other structures of this formula higher, and DFT didn't calculate them.", "Nearly all the compounds of Fr from which the hull is built are copies of like elements' compounds, so a missing competing phase is likelier than usual."], "caution": "Some of these results are doubtful; see the notes after them.", "values": {"electron_mass_mₑ": 0.25, "electron_masses_by_direction_mₑ": {"in the ab plane": 0.17, "along c": 46}, "electron_density_of_states_mass_mₑ": 0.62, "effective_density_of_conduction_states_at_300_K_per_cm3": 1.2e+19, "conduction_bottom_at": "Γ", "distance_to_the_next_conduction_band_eV": 1.14, "hole_mass_mₑ": 0.74, "hole_masses_by_direction_mₑ": {"in the ab plane": 0.54, "along c": 2.9}, "hole_density_of_states_mass_mₑ": 1.8, "effective_density_of_valence_states_at_300_K_per_cm3": 6.3e+19, "valence_top_at": "Γ", "distance_to_the_next_valence_band_eV": 0.0}, "structure": {"cell": {"a": 4.069, "c": 10.559}, "sites": [["Fr", "1a", 0, 0, 0], ["Zn", "4i", 0, 0.5, 0.3514], ["P", "1b", 0, 0, 0.5], ["P", "2h", 0.5, 0.5, 0.2316]], "relaxed_in": "r²SCAN", "starting_structure": "a guess, made by putting other elements into another crystal's structure, with its cell estimated from like compounds, by learned potentials and a fit to DFT's volumes"}, "ground_state": {"method": "r²SCAN", "program": "dft", "energy_above_hull_meV_per_atom": 0, "magnetic_order": "none"}, "notes_on_the_results": {"notes": ["Two bands meet at the valence top, to within 5 meV.", "The gap of these bands, 0.35 eV, is well under HSE06's with spin–orbit coupling, 0.81, so a light band's mass is probably too light.", "The remaining notes are on the crystal's structure and ground state.", "In r²SCAN, a gap as narrow as this crystal's is often half the real one, or less."], "on_the_method": {"known_error": "These bands' gap is far from HSE06's, which our tests don't cover, and a light band's mass can then be off by a factor of two or more."}}, "run_times": {"this_property": ["r²SCAN single point with band energies, 2 runs (8 atoms, 128 k-points): 23 s (bands at 40 k-points) and 28 s (bands at 93 k-points) on 4 vCPUs (Intel Xeon).", "r²SCAN single point with band energies, 4 runs (8 atoms, 128 k-points): from 7 s (bands at 251 k-points) to 12 s (bands at 225 k-points) on 16 vCPUs, summing to 35 s.", "BoltzTraP2, band interpolation and Boltzmann transport (8 atoms, 4 bands, 585 irreducible k-points): 18 s on 4 vCPUs (AMD EPYC).", "Together these used 14 vCPU-minutes."]}}